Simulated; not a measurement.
{"material": "Fddd InOF(100) on F-43m SiGe(110)", "family": "junctions of semiconductors and insulators", "design": {"substrate": "SiGe", "film": "InOF", "fit": 1}, "method": "One abrupt interface between two stoichiometric slabs in vacuum, at 0 K, with the film strained to the substrate. Indices are on the axes of each space group's standard setting. Each crystal was relaxed beforehand in r²SCAN+rVV10 in VASP. The learned potential PET-MAD ranked its faces and endings, and with D3 chose the arrangement, and but for magnetic metals and some other magnets set the film's thinning and inner displacements and each slab's far face, which DFT holds as they are. r²SCAN+rVV10 in our DFT code (PAW, 480 eV, dipole correction) relaxed up to 6 Å on each side of the interface, and the same atoms of each slab alone, for up to three pairs of endings. The values are those of the pair with the highest work of separation less the cost of its two cuts, which is the potential's. Band edges are those of the unstrained bulk crystals in HSE06, plus any spin–orbit shift from r²SCAN in VASP, lined up by the atoms' potentials in each slab's middle, and followed to the interface along any field there.", "check_against_measurements": {"summary": "The valence offsets were compared with published measurements on 103 pairs, whatever face was measured, and the conduction offsets on 40, many of them derived from measured gaps. They were 0.91 and 0.93 eV off (root mean square). Half of the valence offsets were within 0.38 eV, but 19 missed by over 1 eV, and the worst by 3.9 eV. Sorted afterwards, those with a face that is said to be made neutral by a partly filled plane, or with a warning of a field, did no better than predicting no change, and those with a gap of over 6 eV were about 1.2 eV off. The work and the dipole are unchecked. About a fifth of the library was added after this comparison: most of its magnets, ordered alloys and semimetals, every crystal of over 24 atoms, and those with Pr, Nd or a noble gas.", "properties": {"valence offset": {"bar": "missed, with a mean error in a change of 0.92 eV, against a bar of 0.35 and 1.76 for predicting no change", "least_change_taken_as_resolved": "0.95 eV"}, "conduction offset": {"bar": "missed, with a mean error in a change of 0.70 eV, against a bar of 0.35 and 1.42 for predicting no change", "least_change_taken_as_resolved": "0.95 eV"}}}, "warnings": ["Nothing tests whether the two crystals would react, or whether this interface could be grown. Other faces, endings or oxygen contents can give very different values."], "caution": "Some of these results are doubtful; see the notes after them.", "substrate": {"formula": "SiGe", "space_group": "F-43m", "lattice_lengths_A": [5.53, 5.53, 5.53], "face": "(110)", "cells_in_the_ending": 1, "outer_planes_before_relaxing": "SiGe, SiGe at 2.0 Å", "hse06_gap_eV": 1.01, "r2scan_rvv10_gap_without_spin_orbit_coupling_eV": 0.72, "spin_orbit_coupling_included": true, "bare_ionisation_energy_eV": 5.13, "bare_electron_affinity_eV": 4.12}, "film": {"formula": "InOF", "space_group": "Fddd", "lattice_lengths_A": [7.045, 8.39, 10.218], "face": "(100)", "cells_in_the_ending": 1, "outer_planes_before_relaxing": "F, In₂O₂ at 0.9 Å, F₂ at 1.8 Å, In₂O₂ at 2.6 Å", "note": "The lattice lengths are the unstrained crystal's, and the bare levels the strained film's.", "hse06_gap_eV": 3.14, "r2scan_rvv10_gap_without_spin_orbit_coupling_eV": 2.12, "spin_orbit_coupling_included": true, "bare_ionisation_energy_eV": 9.35, "bare_electron_affinity_eV": 6.21}, "fit": "2 cells of InOF(100) on 4 of SiGe(110), with [011] along [1-1-2], in 86.5 Å² and 236 atoms; the film is strained by +2.9% and −2.0% in the plane and −0.5% along its normal", "values": {"valence_offset_eV": -3.51, "conduction_offset_eV": -1.37, "work_of_separation_J_per_m2": 2.05, "shortest_distance_across_A": 1.66, "interface_dipole_eV": 0.71, "alignment": "a broken gap (type III), with the lower conduction edge in InOF and the higher valence edge in SiGe"}, "standard_errors": {"valence_offset_eV": 0.2, "conduction_offset_eV": 0.2, "interface_dipole_eV": 0.2}, "definitions": {"valence_offset_eV": "The film's valence edge less the substrate's.", "conduction_offset_eV": "The film's conduction edge less the substrate's.", "work_of_separation_J_per_m2": "The energy to part the interface into two relaxed slabs, with the film still strained.", "shortest_distance_across_A": "The shortest distance between an atom of the substrate and one of the film.", "interface_dipole_eV": "How far joining raises the film's levels against the substrate's, from where a common vacuum level puts them.", "standard_errors": "Rough allowances for tied endings, a field in a slab, charge in r²SCAN's bands or a semimetal's gap on the k-mesh. They aren't statistical, and leave out the method's own error."}, "search": ["the learned potential PET-MAD, with D3's dispersion, relaxed 32 placings, and has a work of separation of 2.12 J/m² for this one", "SiGe ends, before relaxing and in one cell of its face, in SiGe, SiGe at 2.0 Å", "InOF ends, before relaxing and in one cell of its face, in F, In₂O₂ at 0.9 Å, F₂ at 1.8 Å, In₂O₂ at 2.6 Å"], "other_endings": [], "bonding": "shortest distance across 1.66 Å (O–Si, the film's atom first); contacts within 1.17 times their covalent radii and 0.7 Å of both atoms' shortest: O–Si 2.3 per nm² at 1.66–1.73 Å, F–Si 1.2 per nm² at 1.73 Å, O–Ge 2.3 per nm² at 1.87–1.90 Å, In–Ge 2.3 per nm² at 2.51–2.65 Å, In–Si 2.3 per nm² at 2.51–2.59 Å", "structure": {"cell_A": [[3.911, 5.53, 0.0], [-11.732, 5.53, 0.0], [0.0, 0.0, 57.6]], "symbols": "Ge Si Ge Si Ge Si Ge Si Ge Si Ge Si Ge Si Ge Si Ge Si Ge Si Ge Si Ge Si H H Ge Si Ge Si Ge Si Ge Si Ge Si Ge Si Ge Si Ge Si Ge Si Ge Si Ge Si Ge Si H H Ge Si Ge Si Ge Si Ge Si Ge Si Ge Si Ge Si Ge Si Ge Si Ge Si Ge Si Ge Si H H Ge Si Ge Si Ge Si Ge Si Ge Si Ge Si Ge Si Ge Si Ge Si Ge Si Ge Si Ge Si H H F In In O O F F In In O O F F In In O O F F In In O O F F In In O O F F In In O O F F In In O O F F In In O O F F In In O O F F In In O O F F In In O O F F In In O O F F In In O O F F In In O O F F In In O O F F In In O O F F In In O O F F In In O O F F In In O O F F In In O O F F In In O O F F In In O O F", "substrate_atoms": 104, "positions_from_the_learned_potential_A": [[-5.86, 8.28, 8.21], [-3.9, 6.93, 8.2], [-7.81, 5.53, 10.13], [-5.86, 9.68, 10.13], [-5.86, 8.3, 12.09], [-7.82, 6.91, 12.09], [-7.82, 5.53, 14.04], [-5.87, 9.68, 14.04], [-5.87, 8.3, 16.0], [-7.82, 6.91, 16.0], [3.91, 5.53, 17.95], [-5.87, 9.68, 17.95], [-5.87, 8.3, 19.91], [-7.82, 6.91, 19.91], [-7.82, 5.53, 21.86], [-5.87, 9.68, 21.86], [-5.87, 8.3, 23.82], [-7.82, 6.91, 23.82], [-7.84, 5.52, 25.78], [-5.86, 9.62, 25.83], [-5.9, 8.31, 27.86], [-7.83, 6.89, 27.74], [-7.8, 5.58, 29.72], [-5.71, 9.53, 30.04], [-5.86, 9.17, 6.96], [-3.9, 6.05, 6.99], [-1.95, 8.28, 8.21], [0.01, 6.93, 8.2], [-3.9, 5.53, 10.13], [-5.86, 4.15, 10.13], [-5.86, 2.77, 12.09], [-3.91, 6.91, 12.09], [-3.91, 5.53, 14.04], [-5.87, 4.15, 14.04], [-5.87, 2.77, 16.0], [-3.91, 6.91, 16.0], [-7.82, 5.53, 17.95], [-5.87, 4.15, 17.95], [-5.87, 2.77, 19.91], [-3.91, 6.91, 19.91], [-3.91, 5.53, 21.86], [-5.87, 4.15, 21.86], [-5.87, 2.77, 23.82], [-3.91, 6.91, 23.82], [-3.92, 5.57, 25.82], [-5.87, 4.16, 25.77], [-5.89, 2.81, 27.74], [-3.94, 6.94, 27.81], [-3.82, 5.41, 29.69], [-5.87, 4.12, 29.75], [-5.86, 3.64, 6.96], [0.01, 6.05, 6.99], [-9.77, 8.28, 8.21], [-7.81, 6.93, 8.2], [-11.72, 5.53, 10.13], [1.96, 4.15, 10.13], [-9.77, 8.3, 12.09], [0.0, 1.38, 12.09], [0.0, 0.0, 14.04], [1.96, 4.15, 14.04], [1.96, 2.77, 16.0], [-0.0, 1.38, 16.0], [-0.0, 5.53, 17.95], [1.96, 4.15, 17.95], [1.96, 2.77, 19.91], [-0.0, 1.38, 19.91], [0.0, 0.0, 21.86], [1.96, 4.15, 21.86], [1.96, 2.77, 23.82], [-0.0, 1.38, 23.82], [-7.81, 11.01, 25.71], [1.95, 4.13, 25.8], [1.92, 2.73, 27.76], [0.0, 1.36, 27.6], [-7.73, 10.87, 29.33], [2.03, 4.1, 29.75], [1.96, 3.64, 6.96], [-7.81, 6.05, 6.99], [-1.95, 2.75, 8.21], [0.01, 1.4, 8.2], [0.01, 5.53, 10.13], [-1.95, 4.15, 10.13], [-1.95, 2.77, 12.09], [0.0, 6.91, 12.09], [-0.0, 5.53, 14.04], [-1.96, 4.15, 14.04], [-1.96, 2.77, 16.0], [-0.0, 6.91, 16.0], [-3.91, 5.53, 17.95], [-1.96, 4.15, 17.95], [-1.96, 2.77, 19.91], [-0.0, 6.91, 19.91], [-0.0, 5.53, 21.86], [-1.96, 4.15, 21.86], [-1.96, 2.77, 23.82], [-0.0, 6.91, 23.82], [0.01, 5.54, 25.79], [-1.97, 4.19, 25.73], [-1.93, 2.71, 27.58], [-0.01, 6.96, 27.73], [0.05, 5.56, 29.66], [-1.84, 4.13, 29.43], [-1.95, 3.64, 6.96], [0.01, 0.52, 6.99], [-1.44, 4.84, 50.64], [-1.39, 3.65, 49.09], [-0.35, 0.73, 48.6], [0.47, 2.54, 49.09], [-2.17, 1.7, 48.98], [-1.06, 7.4, 48.54], [-2.9, 4.71, 48.0], [1.4, 3.22, 47.35], [0.56, 6.54, 47.38], [-0.33, 4.53, 47.38], [2.33, 5.17, 47.27], [0.53, 1.22, 46.59], [-2.42, 2.67, 46.34], [3.47, 5.04, 45.47], [-1.59, 4.54, 45.65], [-0.64, 6.58, 45.6], [-9.19, 8.6, 45.55], [-0.04, 3.38, 44.77], [1.93, 6.18, 44.62], [-3.53, 1.81, 43.8], [1.57, 2.37, 43.8], [-11.11, 5.87, 43.83], [-2.58, 3.83, 43.83], [-0.49, 5.54, 42.94], [2.44, 4.16, 42.94], [-1.36, 3.75, 42.09], [-0.6, 0.42, 42.09], [0.35, 2.45, 42.06], [-2.31, 1.73, 42.06], [-0.98, 7.62, 41.19], [-2.93, 4.85, 41.19], [1.36, 3.19, 40.3], [0.59, 6.52, 40.3], [-0.35, 4.49, 40.32], [2.3, 5.22, 40.32], [0.49, 1.4, 39.44], [-2.45, 2.78, 39.44], [3.53, 5.13, 38.58], [-1.58, 4.57, 38.58], [-0.63, 6.6, 38.55], [-9.15, 8.64, 38.55], [-0.0, 3.47, 37.69], [1.96, 6.24, 37.68], [-3.53, 1.81, 36.79], [1.57, 2.37, 36.79], [-11.11, 5.87, 36.82], [-2.58, 3.83, 36.82], [-0.48, 5.58, 35.92], [2.35, 4.15, 35.82], [-1.27, 3.76, 35.2], [-0.66, 0.44, 35.17], [0.39, 2.41, 35.01], [-2.36, 1.78, 34.99], [-1.2, 7.37, 33.88], [-2.81, 4.8, 33.95], [1.39, 3.3, 33.31], [0.65, 6.58, 33.17], [-0.32, 4.53, 33.38], [2.34, 5.24, 33.31], [-10.37, 6.9, 32.49], [-3.56, 3.0, 32.31], [-0.18, 0.17, 31.81], [-1.82, 4.2, 31.95], [-0.43, 6.3, 31.29], [2.27, 3.36, 31.21], [-1.19, 2.1, 32.46], [-7.3, 7.61, 50.64], [-7.25, 6.42, 49.09], [-6.22, 3.5, 48.6], [-5.39, 5.3, 49.09], [-8.04, 4.46, 48.98], [-6.93, 10.16, 48.54], [-8.76, 7.47, 48.0], [-4.46, 5.99, 47.35], [-5.31, 9.3, 47.38], [-6.2, 7.29, 47.38], [-3.53, 7.93, 47.27], [-5.34, 3.98, 46.59], [-8.28, 5.44, 46.34], [-2.4, 7.81, 45.47], [-7.46, 7.3, 45.65], [-6.51, 9.35, 45.6], [-3.33, 5.83, 45.55], [-5.9, 6.14, 44.77], [-3.93, 8.94, 44.62], [-9.4, 4.57, 43.8], [-4.3, 5.13, 43.8], [-5.24, 3.11, 43.83], [-8.45, 6.6, 43.83], [-6.35, 8.31, 42.94], [-3.42, 6.93, 42.94], [-7.23, 6.52, 42.09], [-6.46, 3.19, 42.09], [-5.52, 5.21, 42.06], [-8.18, 4.49, 42.06], [-6.85, 10.38, 41.19], [-8.8, 7.62, 41.19], [-4.51, 5.95, 40.3], [-5.28, 9.28, 40.3], [-6.22, 7.26, 40.32], [-3.56, 7.98, 40.32], [-5.38, 4.16, 39.44], [-8.31, 5.54, 39.44], [-2.34, 7.9, 38.58], [-7.44, 7.34, 38.58], [-6.49, 9.36, 38.55], [-3.29, 5.87, 38.55], [-5.87, 6.24, 37.69], [-3.91, 9.0, 37.68], [-9.4, 4.57, 36.79], [-4.3, 5.13, 36.79], [-5.24, 3.11, 36.82], [-8.45, 6.6, 36.82], [-6.35, 8.33, 35.79], [-3.39, 6.86, 35.79], [-7.22, 6.48, 35.06], [-6.45, 3.18, 35.06], [-5.47, 5.21, 35.05], [-8.17, 4.47, 35.1], [-6.91, 10.45, 34.1], [-8.53, 7.92, 33.85], [-4.48, 6.02, 33.31], [-5.33, 9.21, 33.4], [-6.22, 7.25, 33.27], [-3.55, 7.99, 33.27], [-5.66, 4.46, 32.57], [-8.25, 5.42, 32.73], [-2.08, 7.92, 31.67], [-7.73, 7.31, 31.71], [-6.52, 9.39, 31.53], [-3.33, 5.96, 31.43], [-4.66, 8.27, 30.53]], "relaxed_positions_A": [[-5.86, 8.28, 8.21], [-3.9, 6.93, 8.2], [-7.81, 5.53, 10.13], [-5.86, 9.68, 10.13], [-5.86, 8.3, 12.09], [-7.82, 6.91, 12.09], [-7.82, 5.53, 14.04], [-5.87, 9.68, 14.04], [-5.87, 8.3, 16.0], [-7.82, 6.91, 16.0], [3.91, 5.53, 17.95], [-5.87, 9.68, 17.95], [-5.87, 8.3, 19.91], [-7.82, 6.91, 19.91], [-7.82, 5.53, 21.86], [-5.87, 9.68, 21.86], [-5.87, 8.3, 23.82], [-7.82, 6.91, 23.82], [-7.83, 5.53, 25.77], [-5.86, 9.64, 25.82], [-5.88, 8.32, 27.85], [-7.82, 6.91, 27.73], [-7.82, 5.58, 29.71], [-5.75, 9.54, 30.02], [-5.86, 9.17, 6.96], [-3.9, 6.05, 6.99], [-1.95, 8.28, 8.21], [0.01, 6.93, 8.2], [-3.9, 5.53, 10.13], [-5.86, 4.15, 10.13], [-5.86, 2.77, 12.09], [-3.91, 6.91, 12.09], [-3.91, 5.53, 14.04], [-5.87, 4.15, 14.04], [-5.87, 2.77, 16.0], [-3.91, 6.91, 16.0], [-7.82, 5.53, 17.95], [-5.87, 4.15, 17.95], [-5.87, 2.77, 19.91], [-3.91, 6.91, 19.91], [-3.91, 5.53, 21.86], [-5.87, 4.15, 21.86], [-5.87, 2.77, 23.82], [-3.91, 6.91, 23.82], [-3.91, 5.55, 25.81], [-5.87, 4.16, 25.76], [-5.89, 2.81, 27.72], [-3.93, 6.94, 27.79], [-3.82, 5.39, 29.66], [-5.87, 4.14, 29.7], [-5.86, 3.64, 6.96], [0.01, 6.05, 6.99], [-9.77, 8.28, 8.21], [-7.81, 6.93, 8.2], [-11.72, 5.53, 10.13], [1.96, 4.15, 10.13], [-9.77, 8.3, 12.09], [0.0, 1.38, 12.09], [0.0, 0.0, 14.04], [1.96, 4.15, 14.04], [1.96, 2.77, 16.0], [0.0, 1.38, 16.0], [0.0, 5.53, 17.95], [1.96, 4.15, 17.95], [1.96, 2.77, 19.91], [0.0, 1.38, 19.91], [0.0, 0.0, 21.86], [1.96, 4.15, 21.86], [1.96, 2.77, 23.82], [0.0, 1.38, 23.82], [-7.81, 11.0, 25.7], [1.95, 4.13, 25.8], [1.92, 2.73, 27.75], [0.0, 1.35, 27.59], [-7.74, 10.86, 29.31], [2.01, 4.09, 29.73], [1.96, 3.64, 6.96], [-7.81, 6.05, 6.99], [-1.95, 2.75, 8.21], [0.01, 1.4, 8.2], [0.01, 5.53, 10.13], [-1.95, 4.15, 10.13], [-1.95, 2.77, 12.09], [0.0, 6.91, 12.09], [0.0, 5.53, 14.04], [-1.96, 4.15, 14.04], [-1.96, 2.77, 16.0], [0.0, 6.91, 16.0], [-3.91, 5.53, 17.95], [-1.96, 4.15, 17.95], [-1.96, 2.77, 19.91], [0.0, 6.91, 19.91], [0.0, 5.53, 21.86], [-1.96, 4.15, 21.86], [-1.96, 2.77, 23.82], [0.0, 6.91, 23.82], [0.01, 5.53, 25.79], [-1.96, 4.18, 25.73], [-1.93, 2.69, 27.57], [-0.01, 6.97, 27.72], [0.04, 5.55, 29.64], [-1.84, 4.12, 29.41], [-1.95, 3.64, 6.96], [0.01, 0.52, 6.99], [-1.43, 4.85, 50.62], [-1.38, 3.66, 49.08], [-0.35, 0.74, 48.59], [0.47, 2.55, 49.07], [-2.17, 1.71, 48.97], [-1.06, 7.41, 48.52], [-2.9, 4.72, 47.99], [1.41, 3.23, 47.34], [0.56, 6.55, 47.37], [-0.33, 4.54, 47.36], [2.33, 5.18, 47.25], [0.53, 1.23, 46.57], [-2.41, 2.68, 46.32], [3.47, 5.06, 45.45], [-1.59, 4.55, 45.64], [-0.64, 6.6, 45.58], [-9.19, 8.61, 45.54], [-0.04, 3.39, 44.75], [1.93, 6.19, 44.6], [-3.53, 1.82, 43.79], [1.57, 2.38, 43.79], [-11.11, 5.88, 43.81], [-2.58, 3.84, 43.81], [-0.49, 5.55, 42.93], [2.44, 4.17, 42.93], [-1.36, 3.76, 42.07], [-0.6, 0.43, 42.07], [0.35, 2.46, 42.04], [-2.31, 1.74, 42.04], [-0.98, 7.63, 41.18], [-2.93, 4.87, 41.17], [1.36, 3.2, 40.28], [0.59, 6.53, 40.28], [-0.35, 4.5, 40.31], [2.31, 5.23, 40.31], [0.49, 1.41, 39.42], [-2.45, 2.79, 39.42], [3.53, 5.14, 38.57], [-1.58, 4.58, 38.57], [-0.63, 6.61, 38.54], [-9.15, 8.65, 38.54], [-0.0, 3.48, 37.67], [1.96, 6.25, 37.66], [-3.53, 1.82, 36.77], [1.57, 2.38, 36.78], [-11.11, 5.88, 36.8], [-2.58, 3.84, 36.8], [-0.49, 5.55, 36.0], [2.39, 4.17, 35.9], [-1.28, 3.77, 35.16], [-0.64, 0.44, 35.12], [0.4, 2.43, 35.01], [-2.35, 1.78, 35.01], [-1.15, 7.36, 33.99], [-2.83, 4.8, 33.98], [1.37, 3.31, 33.26], [0.65, 6.58, 33.16], [-0.31, 4.56, 33.4], [2.35, 5.24, 33.3], [-10.36, 6.85, 32.56], [-3.55, 3.0, 32.31], [-0.2, 0.24, 31.76], [-1.83, 4.23, 31.92], [-0.45, 6.3, 31.28], [2.23, 3.32, 31.19], [-1.16, 2.14, 32.53], [-7.3, 7.62, 50.62], [-7.25, 6.43, 49.08], [-6.22, 3.51, 48.59], [-5.39, 5.31, 49.07], [-8.04, 4.48, 48.97], [-6.93, 10.18, 48.52], [-8.76, 7.48, 47.99], [-4.46, 6.0, 47.34], [-5.31, 9.32, 47.37], [-6.2, 7.3, 47.36], [-3.53, 7.95, 47.25], [-5.34, 3.99, 46.57], [-8.28, 5.45, 46.32], [-2.4, 7.82, 45.45], [-7.46, 7.31, 45.64], [-6.51, 9.36, 45.58], [-3.33, 5.84, 45.54], [-5.9, 6.15, 44.75], [-3.93, 8.95, 44.6], [-9.39, 4.58, 43.79], [-4.3, 5.14, 43.79], [-5.24, 3.12, 43.81], [-8.45, 6.61, 43.81], [-6.35, 8.32, 42.93], [-3.42, 6.94, 42.93], [-7.23, 6.53, 42.07], [-6.46, 3.2, 42.07], [-5.51, 5.23, 42.04], [-8.18, 4.5, 42.04], [-6.85, 10.4, 41.18], [-8.8, 7.63, 41.17], [-4.51, 5.97, 40.28], [-5.27, 9.29, 40.28], [-6.22, 7.27, 40.31], [-3.56, 7.99, 40.31], [-5.38, 4.17, 39.42], [-8.31, 5.55, 39.42], [-2.34, 7.91, 38.57], [-7.44, 7.35, 38.57], [-6.49, 9.37, 38.54], [-3.29, 5.89, 38.54], [-5.87, 6.25, 37.67], [-3.91, 9.01, 37.66], [-9.39, 4.58, 36.77], [-4.3, 5.14, 36.78], [-5.24, 3.12, 36.8], [-8.45, 6.61, 36.8], [-6.37, 8.31, 35.87], [-3.35, 6.89, 35.87], [-7.24, 6.49, 35.01], [-6.42, 3.19, 35.01], [-5.48, 5.25, 35.06], [-8.16, 4.45, 35.1], [-6.86, 10.42, 34.19], [-8.54, 7.95, 33.89], [-4.5, 6.01, 33.26], [-5.31, 9.23, 33.35], [-6.22, 7.27, 33.26], [-3.55, 7.96, 33.27], [-5.69, 4.38, 32.67], [-8.2, 5.46, 32.76], [-2.12, 7.91, 31.6], [-7.73, 7.35, 31.68], [-6.55, 9.42, 31.54], [-3.35, 5.96, 31.41], [-4.7, 8.29, 30.58]], "largest_force_eV_per_A": 0.042}, "notes_on_the_results": {"known_limit": "An outer plane is only partly filled on InOF(100) (which keeps F of a plane of F₂). Such a face's bare levels may be far from a real surface's, and so may the line-up where the crystals hardly bond. The comparison with measurements didn't count these among its partly filled polar planes. The crystals have begun to react or mix, which the values include, where atoms have lost at least half of their shortest bonds to their own crystal and are bonded to the other: 1 F of InOF (from In to Si). Our DFT code often warns that a k-mesh, which is shifted off Γ, lacks the crystal's symmetry. For 107 bulk crystals with that warning, the HSE06 gaps were within 0.1 eV of VASP's. Its effect on the slabs is untested. A slab of diamond, Si, Ge or a Si–Ge alloy has its far face, away from the interface, capped with hydrogen, which the counts of atoms include.", "warnings": ["Alone, the slab of SiGe has states deep in its gap, as a face that isn't fully reconstructed does. Its bare levels, the dipole and the work may therefore be far from a real surface's.", "The slab of InOF carries a field, by which its levels are put 0.15 eV lower at the interface than in its middle. The values are less sure for that.", "In r²SCAN's narrower gaps the two crystals' bands overlap, so charge that passes between them may make the offsets too small.", "The joined cell has rearranged, moving an atom of F in InOF by 2.5 Å, and another search could end elsewhere."]}, "run_times": ["structure search with the learned potential PET-MAD and D3 (236 atoms): 643 s on 16 vCPUs (AMD EPYC).", "r²SCAN+rVV10 potentials and edges of a bulk crystal in our DFT code, 2 runs (2 to 12 atoms): 3 to 18 s each on 16 vCPUs (AMD EPYC).", "HSE06 band edges of a bulk crystal in our DFT code, 2 runs (2 to 12 atoms): 4 to 10 s each on 16 vCPUs (AMD EPYC).", "r²SCAN+rVV10 relaxation of a slab in our DFT code, 3 runs (104 to 236 atoms): 109 to 986 s each on 16 vCPUs (AMD EPYC).", "r²SCAN+rVV10 single point of a slab in our DFT code, 3 runs (104 to 236 atoms): 63 to 469 s each on 16 vCPUs (AMD EPYC, Intel Xeon)."]}